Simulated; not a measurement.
{"material": "Cmcm Pd₃Te₂(010) on P4/nmm CaHBr(001)", "family": "metals on semiconductors and insulators", "design": {"substrate": "CaHBr", "film": "Pd3Te2", "fit": 1}, "method": "One abrupt interface between two stoichiometric slabs in vacuum, at 0 K, with the film strained to the substrate. Indices are on the axes of each space group's standard setting. Each crystal was relaxed beforehand in r²SCAN+rVV10 in VASP. The learned potential PET-MAD ranked its faces and endings, and with D3 chose the arrangement, and but for magnetic metals and some other magnets set the film's thinning and inner displacements and each slab's far face, which DFT holds as they are. r²SCAN+rVV10 in our DFT code (PAW, 480 eV, dipole correction) relaxed up to 6 Å on each side of the interface, and the same atoms of each slab alone, for up to three pairs of endings. The values are those of the pair with the highest work of separation less the cost of its two cuts, which is the potential's less what the bare slabs gain in DFT. Band edges are those of the unstrained bulk crystals in HSE06, plus any spin–orbit shift from r²SCAN in VASP, lined up by the atoms' potentials in each slab's middle, and followed to the interface along any field there.", "check_against_measurements": {"summary": "The barriers were compared with published measurements on 249 pairs, whatever face was measured and with a pair's two barriers related by its measured gap, and were 0.45 eV off for electrons and 0.53 for holes (root mean square), with the largest misses on wide gaps. Their differences between two substrates under one metal beat predicting none, though for electrons only narrowly without the gaps of over 5 eV, but those between two metals on one substrate didn't: they were 0.44 eV off against 0.38, though 70% of those measured at 0.2 eV or more had the right sign. The works were compared with those of 62 pairs, mostly from liquid drops on ceramics or glass and then raised by 28% (the median by which the solid metals' calculated surface energies exceed their liquids' measured surface tensions), and were 0.76 J/m² too high on average, most of all on nitrides, SiC and diamond, and their differences were worse than predicting none (1.04 against 0.54 J/m²). The dipole is unchecked. Where two metals' barriers were calculated to differ by 0.65 eV or more, the measured difference was typically a third of that, so a ranking of metals is the calculation's, and may not hold in real contacts. The 25 electron barriers that were calculated at 0.6 eV or less, with 1.5 eV or more for holes, were 0.5 eV too low on average. About a fifth of the library was added after this comparison: most of its magnets, ordered alloys and semimetals, every crystal of over 24 atoms, and those with Pr, Nd or a noble gas. Eleven electron barriers with those metals, seven of them Cr's, were then 0.77 eV off, or 0.43 without Cr on BN, which was 2.2 eV too low. Three more were stopped unfinished.", "properties": {"electron barrier": {"bar": "missed, with an error in a change of substrate of 0.63 eV, against a bar of 0.40 and 1.31 for predicting no change", "least_change_taken_as_resolved": "0.65 eV"}, "hole barrier": {"bar": "missed, with an error in a change of substrate of 0.80 eV, against a bar of 0.40 and 1.71 for predicting no change", "least_change_taken_as_resolved": "0.8 eV"}}, "failed": {"a barrier's change between two metals on one substrate": "an error of 0.44 eV, against a bar of 0.40 and 0.38 for predicting no change", "work of separation": "an error in a change of 1.04 J/m², against a bar of 0.45 and 0.54 for predicting no change"}}, "known_limit": "Against measurements of liquid metals on crystals with a gap, this method's works of separation did worse than predicting no change. They are those of ideal, clean faces, and can be many times the measured ones, above all on diamond, SiC and nitrides.", "warnings": ["Nothing tests how far the two crystals would react in time, or whether this interface could be grown. Other faces, endings or oxygen contents can give very different values."], "substrate": {"formula": "CaHBr", "space_group": "P4/nmm", "lattice_lengths_A": [3.84, 3.84, 7.88], "face": "(001)", "cells_in_the_ending": 1, "outer_planes_before_relaxing": "Br, Ca at 1.3 Å, H₂ at 2.6 Å", "on_the_relaxed_bare_face": "each element's outermost atom lies at a depth of 0.0 Å for Br, 1.4 Å for Ca and 2.6 Å for H", "hse06_gap_eV": 5.15, "r2scan_rvv10_gap_without_spin_orbit_coupling_eV": 4.43, "spin_orbit_coupling_included": true, "bare_ionisation_energy_eV": 7.41, "bare_electron_affinity_eV": 2.26}, "film": {"formula": "Pd3Te2", "space_group": "Cmcm", "lattice_lengths_A": [3.875, 12.691, 7.969], "face": "(010)", "cells_in_the_ending": 1, "outer_planes_before_relaxing": "Pd₂, Te₂ at 1.1 Å, Pd₂ at 2.2 Å", "on_the_relaxed_bare_face": "each element's outermost atom lies at a depth of 0.0 Å for Pd and 0.7 Å for Te", "note": "The lattice lengths are the unstrained crystal's, and the bare levels the strained film's.", "bare_work_function_eV": 4.72}, "fit": "1 cell of Pd₃Te₂(010) on 2 of CaHBr(001), with [100] along [100], in 29.5 Å² and 56 atoms; the film is strained by −0.9% and −3.6% in the plane and +2.8% along its normal", "values": {"electron_barrier_eV": 1.95, "hole_barrier_eV": 3.2, "work_of_separation_J_per_m2": 0.44, "shortest_distance_across_A": 3.19, "interface_dipole_eV": 0.51}, "standard_errors": {}, "definitions": {"electron_barrier_eV": "The substrate's conduction edge less the Fermi level.", "hole_barrier_eV": "The Fermi level less the substrate's valence edge.", "work_of_separation_J_per_m2": "The energy to part the interface into two relaxed slabs, with the film still strained.", "shortest_distance_across_A": "The shortest distance between an atom of the substrate and one of the film.", "interface_dipole_eV": "How far joining raises the film's levels against the substrate's, from where a common vacuum level puts them."}, "search": ["the learned potential PET-MAD, with D3's dispersion, relaxed 30 placings of 3 pairs of endings, and has a work of separation of 0.53 J/m² for this one", "CaHBr ends, before relaxing and in one cell of its face, in Br, Ca at 1.3 Å, H₂ at 2.6 Å", "Pd₃Te₂ ends, before relaxing and in one cell of its face, in Pd₂, Te₂ at 1.1 Å, Pd₂ at 2.2 Å"], "other_endings": ["in the same DFT with Pd₃Te₂ ending in Pd, Te₂ at 0.4 Å, Pd at 0.8 Å, Pd₂ at 2.5 Å, which ranks 0.03 J/m² behind: electron barrier 1.92 eV, hole barrier 3.23 eV, dipole +0.73 eV and work of separation 0.39 J/m², with a bare work function of 4.91 eV for Pd₃Te₂ and Pd–Br nearest across (its joined cell's furthest atom, of Pd, moved 0.11 Å)", "in the same DFT with Pd₃Te₂ ending in Te, Pd₂ at 1.2 Å, Pd at 2.9 Å (the cut goes through a plane of Te₂, and leaves it partly filled, with Te), which ranks 0.25 J/m² behind: electron barrier 2.95 eV, hole barrier 2.21 eV, dipole −0.12 eV and work of separation 0.23 J/m², with a bare work function of 5.08 eV for Pd₃Te₂ and Te–Br nearest across (its joined cell's furthest atom, of Te, moved 0.20 Å)"], "bonding": "shortest distance across 3.19 Å (Pd–Br, the film's atom first); contacts within 1.17 times their covalent radii and 0.7 Å of both atoms' shortest: none", "structure": {"cell_A": [[3.84, 0.0, 0.0], [0.0, 7.681, 0.0], [0.0, 0.0, 48.0]], "symbols": "Br Ca H H Ca Br Br Ca H H Ca Br Br Ca H H Ca Br Br Ca H H Ca Br Br Ca H H Ca Br Br Ca H H Ca Br Pd Te Te Pd Pd Pd Te Te Pd Pd Pd Te Te Pd Pd Pd Te Te Pd Pd", "substrate_atoms": 36, "positions_from_the_learned_potential_A": [[1.92, 0.0, 6.79], [3.84, 1.92, 8.14], [3.84, 0.0, 9.43], [1.91, 1.92, 9.43], [1.91, 0.0, 10.73], [0.0, 1.92, 12.03], [1.92, 0.0, 14.7], [0.0, 1.92, 16.01], [0.0, 0.0, 17.3], [1.92, 1.92, 17.3], [1.92, 0.0, 18.59], [0.0, 1.92, 19.91], [1.92, 0.0, 22.58], [3.84, 1.92, 23.87], [0.0, 7.68, 25.18], [1.92, 1.91, 25.17], [1.92, 7.68, 26.47], [0.0, 1.94, 27.75], [1.92, 3.84, 6.79], [3.84, 5.76, 8.14], [3.84, 3.84, 9.43], [1.91, 5.76, 9.43], [1.91, 3.84, 10.73], [0.0, 5.76, 12.03], [1.92, 3.84, 14.7], [0.0, 5.76, 16.01], [0.0, 3.84, 17.3], [1.92, 5.76, 17.3], [1.92, 3.84, 18.59], [0.0, 5.76, 19.91], [1.92, 3.84, 22.58], [3.84, 5.77, 23.87], [3.84, 3.84, 25.15], [1.92, 5.77, 25.17], [1.92, 3.84, 26.41], [0.0, 5.74, 27.75], [1.93, 3.85, 41.21], [0.0, 1.92, 41.04], [0.01, 5.77, 41.02], [1.93, 0.01, 40.4], [1.92, 5.28, 38.88], [1.92, 2.42, 38.89], [1.92, 0.01, 37.74], [3.84, 3.85, 37.61], [0.0, 6.28, 36.49], [3.83, 1.41, 36.48], [3.83, 3.85, 34.93], [1.91, 1.94, 34.41], [1.91, 5.75, 34.41], [3.83, 0.01, 33.94], [3.84, 5.22, 32.37], [3.83, 2.47, 32.37], [0.0, 0.01, 31.28], [1.91, 3.85, 30.96], [1.92, 6.32, 30.2], [1.92, 1.37, 30.2]], "relaxed_positions_A": [[1.92, 0.0, 6.79], [3.84, 1.92, 8.14], [3.84, 0.0, 9.43], [1.91, 1.92, 9.43], [1.91, 0.0, 10.73], [0.0, 1.92, 12.03], [1.92, 0.0, 14.7], [0.0, 1.92, 16.01], [0.0, 0.0, 17.3], [1.92, 1.92, 17.3], [1.92, 0.0, 18.59], [0.0, 1.92, 19.91], [1.92, 0.0, 22.58], [3.84, 1.92, 23.87], [-0.0, 7.68, 25.16], [1.92, 1.92, 25.16], [1.92, 7.68, 26.45], [-0.0, 1.94, 27.72], [1.92, 3.84, 6.79], [3.84, 5.76, 8.14], [3.84, 3.84, 9.43], [1.91, 5.76, 9.43], [1.91, 3.84, 10.73], [0.0, 5.76, 12.03], [1.92, 3.84, 14.7], [0.0, 5.76, 16.01], [0.0, 3.84, 17.3], [1.92, 5.76, 17.3], [1.92, 3.84, 18.59], [0.0, 5.76, 19.91], [1.92, 3.84, 22.58], [3.84, 5.77, 23.87], [3.84, 3.84, 25.14], [1.92, 5.77, 25.16], [1.92, 3.84, 26.41], [-0.0, 5.75, 27.72], [1.92, 3.85, 41.28], [0.0, 1.92, 41.11], [0.01, 5.77, 41.1], [1.93, 0.01, 40.47], [1.92, 5.28, 38.95], [1.92, 2.42, 38.96], [1.92, 0.01, 37.82], [3.84, 3.84, 37.68], [0.0, 6.28, 36.56], [3.83, 1.41, 36.56], [3.84, 3.85, 34.98], [1.92, 1.94, 34.48], [1.92, 5.75, 34.48], [3.84, 0.01, 34.02], [3.84, 5.23, 32.4], [3.84, 2.46, 32.4], [-0.0, 0.01, 31.3], [1.92, 3.85, 31.03], [1.92, 6.31, 30.21], [1.92, 1.38, 30.21]], "largest_force_eV_per_A": 0.027}, "run_times": ["structure search with the learned potential PET-MAD and D3 (56 atoms): 132 s on 16 vCPUs (AMD EPYC).", "r²SCAN+rVV10 potentials and edges of a bulk crystal in our DFT code (6 atoms): 5 s on 16 vCPUs (AMD EPYC).", "HSE06 band edges of a bulk crystal in our DFT code (6 atoms): 5 s on 16 vCPUs (AMD EPYC).", "r²SCAN+rVV10 relaxation of a slab in our DFT code, 7 runs (20 to 56 atoms): 11 to 156 s each on 16 vCPUs (AMD EPYC, Intel Xeon).", "r²SCAN+rVV10 single point of a slab in our DFT code, 7 runs (20 to 56 atoms): 25 to 130 s each on 16 vCPUs (Intel Xeon)."]}